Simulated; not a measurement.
{"formula": "Fr3InS3", "space_group": "C2/m", "property": "orbital make-up of the electronic states", "method": {"name": "r²SCAN+rVV10, with Löwdin's projections of the states", "program": "our DFT code", "known_error": "In our tests on 61 crystals, our DFT code and VASP agreed within 0.05 eV on a centre and 1 point on a share nine times in ten, but another choice of orbitals often changes a share by 10 to 60% of itself, and typically moves a centre by 0.1 eV, or by 0.3 for an early metal's d and 0.7 for a metal's p."}, "notes": ["Our DFT code projects the states on free atoms' orbitals, made orthogonal by Löwdin's method, and our own script averages over energy, so counts and shares are approximate.", "A shell's centre is the mean energy of the middle 80% of its filled states, over all its element's atoms, and its marks are the means around their 10% and 90% points. Its count includes its share of the bonds, so a formally empty shell has one too.", "Energies are from the valence-band top, and states are counted down to −17 eV. A shell may have gaps between its marks, so its centre is a mean and needn't be a level. Weight in a distant band can pull a mark far out, and the centre too.", "The shares of the highest filled and the lowest empty state are means over any states that are degenerate with them. Those within 0.3 eV can differ, since a flatter band nearby can outweigh that state.", "These states are calculated without spin–orbit coupling, which would split In 5p.", "The remaining notes are on the crystal's structure and ground state.", "Rough estimates, from structures that learned potentials relaxed, put some other structures of this formula higher, and DFT didn't calculate them.", "Nearly all the compounds of Fr from which the hull is built are copies of like elements' compounds, so a missing competing phase is likelier than usual.", "The gap in r²SCAN+rVV10 is typically 20 to 30% too narrow, by our tests."], "caution": "Some of these results are doubtful; see the notes after them.", "structure": {"cell": {"a": 9.426, "b": 13.787, "c": 8.507, "beta": 104.45}, "sites": [["Fr", "4g", 0, 0.1731, 0], ["Fr", "4h", 0, 0.2615, 0.5], ["Fr", "4i", 0.3838, 0, 0.1519], ["In", "4i", 0.166, 0, 0.6531], ["S", "4i", 0.104, 0, 0.3461], ["S", "8j", 0.2092, 0.3551, 0.2193]], "relaxed_in": "r²SCAN+rVV10", "starting_structure": "a guess, made by putting other elements into another crystal's structure, with its cell estimated from like compounds, by learned potentials and a fit to DFT's volumes"}, "values": {"filled_shells": {"In 5s": {"electrons_per_atom": 1.0, "centre_eV": -5.57, "lower_mark_eV": -11.8, "upper_mark_eV": -3.8}, "In 5p": {"electrons_per_atom": 1.6, "centre_eV": null, "lower_mark_eV": null, "upper_mark_eV": -1.2}, "S 3p": {"electrons_per_atom": 5.1, "centre_eV": -0.87, "lower_mark_eV": -3.2, "upper_mark_eV": -0.2}}, "shares_within_0.3_eV_of_the_valence_band_top_percent": {"S 3p": 94, "the rest": 6}, "shares_within_0.3_eV_of_the_conduction_band_bottom_percent": {"S 3p": 11, "In 5s": 7, "the rest": 81}, "shares_of_the_highest_filled_state_percent": {"S 3p": 95, "the rest": 5}, "shares_of_the_lowest_empty_state_percent": {"S 3p": 7, "In 5s": 7, "the rest": 86}}, "ground_state": {"method": "r²SCAN+rVV10", "program": "our DFT code", "energy_above_hull_meV_per_atom": 0, "magnetic_order": "none"}, "notes_on_the_results": {"notes": ["Part of In 5p lies far down, among the s bands, which pull its lower mark down to −11.1 eV, and can pull its centre too, which comes out at −4.93 eV, so neither is given as a value.", "The rest of the states lies in shells that aren't named, such as most elements' outer s, or in no orbital, as between the atoms. At the conduction-band bottom it is so large that the named shells are a poor description. Most metals' empty p shells aren't projected on, so their neighbours' counts and shares take in part of that weight."]}, "run_times": {"this_property": ["Our DFT code, r²SCAN+rVV10 single point with density of states (14 atoms, 48 k-points, 448-point k-mesh for the density of states): 1.9 min on 16 vCPUs (Intel Xeon)."]}}